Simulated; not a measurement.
{"material": "P4/nmm LaCuOS(102) on Pbam PbZrO₃(100)", "family": "junctions of semiconductors and insulators", "design": {"substrate": "PbZrO3", "film": "LaCuOS", "fit": 1}, "method": "One abrupt interface between two stoichiometric slabs in vacuum, at 0 K, with the film strained to the substrate. Indices are on the axes of each space group's standard setting. Each crystal was relaxed beforehand in r²SCAN+rVV10 in VASP. The learned potential PET-MAD ranked its faces and endings, and with D3 chose the arrangement, and but for magnetic metals and some other magnets set the film's thinning and inner displacements and each slab's far face, which DFT holds as they are. r²SCAN+rVV10 in our DFT code (PAW, 480 eV, dipole correction) relaxed up to 6 Å on each side of the interface, and the same atoms of each slab alone, for up to three pairs of endings. The values are those of the pair with the highest work of separation less the cost of its two cuts, which is the potential's less what the bare slabs gain in DFT. Band edges are those of the unstrained bulk crystals in HSE06, plus any spin–orbit shift from r²SCAN in VASP, lined up by the atoms' potentials in each slab's middle, and followed to the interface along any field there.", "check_against_measurements": {"summary": "The valence offsets were compared with published measurements on 103 pairs, whatever face was measured, and the conduction offsets on 40, many of them derived from measured gaps. They were 0.91 and 0.93 eV off (root mean square). Half of the valence offsets were within 0.38 eV, but 19 missed by over 1 eV, and the worst by 3.9 eV. Sorted afterwards, those with a face that is said to be made neutral by a partly filled plane, or with a warning of a field, did no better than predicting no change, and those with a gap of over 6 eV were about 1.2 eV off. The work and the dipole are unchecked. About a fifth of the library was added after this comparison: most of its magnets, ordered alloys and semimetals, every crystal of over 24 atoms, and those with Pr, Nd or a noble gas.", "properties": {"valence offset": {"bar": "missed, with a mean error in a change of 0.92 eV, against a bar of 0.35 and 1.76 for predicting no change", "least_change_taken_as_resolved": "0.95 eV"}, "conduction offset": {"bar": "missed, with a mean error in a change of 0.70 eV, against a bar of 0.35 and 1.42 for predicting no change", "least_change_taken_as_resolved": "0.95 eV"}}}, "warnings": ["Only those faces of PbZrO₃ that have small cells were tried, so it may have one of lower energy.", "Nothing tests how far the two crystals would react in time, or whether this interface could be grown. Other faces, endings or oxygen contents can give very different values."], "caution": "Some of these results are doubtful; see the notes after them.", "substrate": {"formula": "PbZrO3", "space_group": "Pbam", "lattice_lengths_A": [5.88, 11.804, 8.193], "face": "(100)", "cells_in_the_ending": 1, "outer_planes_before_relaxing": "O₂, Pb₂Zr₂ at 0.4 Å, O₆ at 1.7 Å, O₂ at 1.9 Å (the cut goes through a plane of Pb₃Zr₄O₃, and leaves it partly filled, with Pb₂Zr₂O)", "on_the_relaxed_bare_face": "each element's outermost atom lies at a depth of 0.0 Å for O, 0.6 Å for Zr and 0.7 Å for Pb", "hse06_gap_eV": 3.53, "r2scan_rvv10_gap_without_spin_orbit_coupling_eV": 3.12, "spin_orbit_coupling_included": true, "bare_ionisation_energy_eV": 5.14, "bare_electron_affinity_eV": 1.6}, "film": {"formula": "LaCuOS", "space_group": "P4/nmm", "lattice_lengths_A": [3.965, 3.965, 8.464], "face": "(102)", "cells_in_the_ending": 1, "outer_planes_before_relaxing": "CuO, LaS at 0.6 Å, LaS at 0.9 Å, CuO at 1.4 Å", "on_the_relaxed_bare_face": "each element's outermost atom lies at a depth of 0.0 Å for O, 0.5 Å for Cu, 0.5 Å for S and 0.6 Å for La", "note": "The lattice lengths are the unstrained crystal's, and the bare levels the strained film's.", "hse06_gap_eV": 2.86, "r2scan_rvv10_gap_without_spin_orbit_coupling_eV": 1.91, "spin_orbit_coupling_included": true, "bare_ionisation_energy_eV": 4.6, "bare_electron_affinity_eV": 1.74}, "fit": "2 cells of LaCuOS(102) on 1 of PbZrO₃(100), with [010] along [001], in 96.7 Å² and 252 atoms; the film is strained by +3.3% and +1.8% in the plane and −1.8% along its normal", "values": {"valence_offset_eV": 0.52, "conduction_offset_eV": -0.15, "work_of_separation_J_per_m2": 1.35, "shortest_distance_across_A": 2.11, "interface_dipole_eV": -0.02, "alignment": "straddling (type I), with the lower conduction edge in LaCuOS and the higher valence edge in LaCuOS"}, "standard_errors": {}, "definitions": {"valence_offset_eV": "The film's valence edge less the substrate's.", "conduction_offset_eV": "The film's conduction edge less the substrate's.", "work_of_separation_J_per_m2": "The energy to part the interface into two relaxed slabs, with the film still strained.", "shortest_distance_across_A": "The shortest distance between an atom of the substrate and one of the film.", "interface_dipole_eV": "How far joining raises the film's levels against the substrate's, from where a common vacuum level puts them."}, "search": ["the learned potential PET-MAD, with D3's dispersion, relaxed 32 placings of 2 pairs of endings, and has a work of separation of 1.38 J/m² for this one", "PbZrO₃ ends, before relaxing and in one cell of its face, in O₂, Pb₂Zr₂ at 0.4 Å, O₆ at 1.7 Å, O₂ at 1.9 Å (the cut goes through a plane of Pb₃Zr₄O₃, and leaves it partly filled, with Pb₂Zr₂O)", "LaCuOS ends, before relaxing and in one cell of its face, in CuO, LaS at 0.6 Å, LaS at 0.9 Å, CuO at 1.4 Å"], "other_endings": ["in the same DFT with PbZrO₃ ending in PbO₂, PbZr₂ at 0.4 Å, O₆ at 1.7 Å, O₂ at 1.9 Å (the cut goes through a plane of Pb₂Zr₄O₂, and leaves it partly filled, with PbZr₂O₂), which ranks 0.23 J/m² behind: valence offset +0.45 eV, conduction offset −0.23 eV, dipole −0.49 eV and work of separation 1.11 J/m², with a bare ionisation energy of 5.54 eV for PbZrO₃ and O–Zr nearest across (its joined cell's furthest atom, of O, moved 0.53 Å)"], "bonding": "shortest distance across 2.11 Å (O–Zr, the film's atom first); contacts within 1.17 times their covalent radii and 0.7 Å of both atoms' shortest: O–Zr 2.1 per nm² at 2.11 Å, La–O 4.1 per nm² at 2.33–2.52 Å", "structure": {"cell_A": [[8.193, 0.0, 0.0], [0.0, 11.804, 0.0], [0.0, 0.0, 53.76]], "symbols": "O O Zr Zr Pb Pb O O O O O O O O O Pb Pb O Zr Zr Zr Zr O Pb Pb O O O O O O O O O O Pb Pb O Zr Zr Zr Zr O Pb Pb O O O O O O O O O O Pb Pb O Zr Zr Zr Zr O Pb Pb O O O O O O O O O O Pb Pb O Zr Zr Zr Zr O Pb Pb O O O O O O O O O O Pb Pb O Zr Zr Zr Zr O Pb Pb O O O O O O O O O O Pb Pb O Zr Zr Zr Zr O Pb Pb O O O O O O O O O Pb Pb Zr Zr O O Cu O S La La S Cu O Cu O S La La S Cu O Cu O S La La S Cu O Cu O S La La S Cu O Cu O S La La S Cu O Cu O S La La S Cu O Cu O S La La S Cu O Cu O S La La S Cu O Cu O S La La S Cu O Cu O S La La S Cu O Cu O S La La S Cu O Cu O S La La S Cu O Cu O S La La S Cu O Cu O S La La S Cu O", "substrate_atoms": 140, "positions_from_the_learned_potential_A": [[0.01, 1.43, 6.51], [4.1, 1.38, 6.57], [2.07, 1.3, 7.13], [6.13, 1.26, 7.11], [8.16, 4.05, 7.27], [4.18, 4.57, 7.33], [1.9, 2.95, 8.14], [6.3, 2.93, 8.09], [5.84, 5.67, 8.29], [2.52, 5.72, 8.31], [6.1, 11.78, 8.49], [2.06, 11.71, 8.4], [6.6, 8.8, 8.6], [1.73, 8.58, 8.82], [0.02, 4.57, 9.49], [3.66, 7.38, 9.46], [8.13, 7.49, 7.98], [4.12, 3.99, 9.71], [6.16, 10.19, 9.88], [1.99, 10.26, 9.9], [6.13, 4.52, 9.96], [2.07, 4.44, 9.94], [4.07, 9.98, 10.05], [8.17, 1.46, 10.21], [4.15, 1.39, 10.25], [8.19, 10.74, 10.32], [6.38, 2.8, 11.16], [1.81, 2.85, 11.21], [2.43, 0.03, 11.36], [5.75, 0.02, 11.38], [2.3, 5.98, 11.25], [5.98, 5.85, 11.42], [1.86, 9.05, 11.66], [6.35, 9.03, 11.62], [0.0, 1.11, 12.55], [4.1, 10.35, 12.56], [0.0, 10.28, 12.6], [4.1, 1.86, 12.69], [2.05, 7.37, 12.79], [6.14, 7.37, 12.79], [2.05, 1.47, 12.89], [6.14, 1.47, 12.89], [4.1, 7.76, 12.99], [0.0, 4.38, 13.08], [4.1, 4.45, 13.12], [0.0, 7.01, 13.14], [1.79, 3.09, 14.13], [6.41, 3.09, 14.13], [5.75, 5.9, 14.31], [2.44, 5.9, 14.31], [5.96, 0.0, 14.31], [2.23, 0.0, 14.31], [6.41, 8.72, 14.49], [1.79, 8.72, 14.49], [0.0, 4.79, 15.49], [4.1, 7.35, 15.5], [0.0, 7.42, 15.54], [4.1, 4.04, 15.63], [6.14, 10.34, 15.73], [2.05, 10.34, 15.73], [6.14, 4.43, 15.83], [2.05, 4.43, 15.83], [4.1, 9.95, 15.93], [0.0, 1.52, 16.02], [4.1, 1.45, 16.06], [0.0, 10.69, 16.08], [6.41, 2.82, 17.07], [1.79, 2.82, 17.07], [2.44, 0.0, 17.25], [5.75, 0.0, 17.25], [2.23, 5.9, 17.25], [5.96, 5.9, 17.25], [1.79, 8.99, 17.43], [6.41, 8.99, 17.43], [0.0, 1.11, 18.43], [4.1, 10.35, 18.44], [0.0, 10.28, 18.48], [4.1, 1.86, 18.57], [2.05, 7.37, 18.67], [6.14, 7.37, 18.67], [2.05, 1.47, 18.77], [6.14, 1.47, 18.77], [4.1, 7.76, 18.87], [0.0, 4.38, 18.96], [4.1, 4.45, 19.0], [0.0, 7.01, 19.02], [1.79, 3.09, 20.01], [6.41, 3.09, 20.01], [5.75, 5.9, 20.19], [2.44, 5.9, 20.19], [5.96, 0.0, 20.19], [2.23, 0.0, 20.19], [6.41, 8.72, 20.38], [1.79, 8.72, 20.38], [0.0, 4.79, 21.37], [4.1, 7.35, 21.38], [0.0, 7.42, 21.42], [4.1, 4.04, 21.51], [6.14, 10.34, 21.61], [2.05, 10.34, 21.61], [6.14, 4.43, 21.71], [2.05, 4.43, 21.71], [4.1, 9.95, 21.82], [8.19, 1.57, 22.08], [4.09, 1.4, 22.0], [0.0, 10.72, 21.94], [6.38, 2.95, 23.16], [1.82, 2.94, 23.16], [2.41, 0.09, 23.1], [5.78, 0.1, 23.1], [2.38, 5.95, 23.02], [5.81, 5.95, 23.02], [1.8, 9.02, 23.29], [6.39, 9.03, 23.3], [8.19, 1.17, 24.37], [4.1, 10.33, 24.24], [0.0, 10.33, 24.29], [4.09, 1.84, 24.63], [2.05, 7.32, 24.47], [6.14, 7.32, 24.47], [2.05, 1.55, 24.78], [6.14, 1.55, 24.77], [4.1, 7.79, 24.62], [8.19, 4.08, 26.21], [4.1, 4.6, 24.73], [8.19, 7.06, 24.75], [1.67, 2.55, 26.58], [6.52, 2.55, 26.58], [5.67, 5.85, 25.92], [2.52, 5.85, 25.92], [6.04, 11.59, 25.83], [2.16, 11.59, 25.83], [6.34, 8.58, 26.23], [1.86, 8.58, 26.23], [4.1, 7.09, 27.06], [8.19, 7.45, 27.09], [6.13, 10.3, 27.23], [2.07, 10.3, 27.23], [4.1, 10.09, 27.69], [0.0, 10.13, 27.7], [4.1, 0.0, 46.75], [4.1, 6.14, 47.25], [4.1, 9.5, 46.73], [4.1, 3.91, 46.64], [6.14, 7.05, 46.5], [6.15, 1.14, 46.46], [6.14, 10.49, 45.8], [6.15, 4.75, 45.89], [4.1, 9.22, 44.41], [4.1, 3.42, 44.42], [4.11, 6.87, 43.93], [4.1, 1.09, 43.88], [6.15, 4.29, 43.54], [6.15, 10.25, 43.48], [6.16, 7.92, 43.06], [6.15, 2.0, 43.03], [4.1, 6.48, 41.6], [4.1, 0.61, 41.6], [4.1, 4.14, 41.09], [4.1, 10.13, 41.06], [6.15, 1.49, 40.74], [6.15, 7.48, 40.71], [6.15, 5.14, 40.21], [6.15, 11.01, 40.2], [4.1, 3.72, 38.76], [4.1, 9.65, 38.76], [4.1, 1.38, 38.25], [4.1, 7.37, 38.22], [6.15, 10.53, 37.9], [6.15, 4.72, 37.87], [6.15, 2.38, 37.36], [6.15, 8.25, 37.36], [4.1, 0.97, 35.92], [4.1, 6.9, 35.92], [4.1, 10.42, 35.41], [4.1, 4.61, 35.38], [6.15, 7.77, 35.06], [6.15, 1.96, 35.03], [6.15, 11.43, 34.52], [6.15, 5.49, 34.52], [4.09, 9.99, 33.15], [4.1, 4.13, 33.04], [4.11, 7.67, 32.67], [4.1, 1.91, 32.36], [6.13, 5.0, 32.22], [6.15, 11.1, 32.24], [6.15, 8.78, 31.89], [6.15, 2.76, 31.51], [4.09, 7.18, 30.41], [4.1, 1.39, 29.99], [4.1, 4.93, 29.62], [4.1, 10.81, 29.93], [6.17, 2.16, 29.07], [6.15, 8.27, 29.6], [6.23, 5.96, 29.31], [6.14, 11.54, 28.95], [0.0, 0.0, 46.75], [0.0, 6.14, 47.25], [0.0, 9.5, 46.73], [8.19, 3.91, 46.64], [2.04, 7.05, 46.5], [2.05, 1.14, 46.46], [2.05, 10.49, 45.8], [2.05, 4.75, 45.89], [0.0, 9.22, 44.41], [0.0, 3.42, 44.42], [0.01, 6.87, 43.93], [8.19, 1.09, 43.88], [2.05, 4.29, 43.54], [2.06, 10.25, 43.48], [2.06, 7.92, 43.06], [2.05, 2.0, 43.03], [0.0, 6.48, 41.6], [0.0, 0.61, 41.6], [0.0, 4.14, 41.09], [0.0, 10.13, 41.06], [2.05, 1.49, 40.74], [2.05, 7.48, 40.71], [2.05, 5.14, 40.21], [2.05, 11.01, 40.2], [0.0, 3.72, 38.76], [0.0, 9.65, 38.76], [0.0, 1.38, 38.25], [0.0, 7.37, 38.22], [2.05, 10.53, 37.9], [2.05, 4.72, 37.87], [2.05, 2.38, 37.36], [2.05, 8.25, 37.36], [0.0, 0.97, 35.92], [0.0, 6.9, 35.92], [0.0, 10.42, 35.41], [0.0, 4.61, 35.38], [2.05, 7.77, 35.06], [2.05, 1.96, 35.03], [2.05, 11.43, 34.52], [2.05, 5.49, 34.52], [0.01, 9.96, 33.15], [0.0, 4.14, 33.01], [0.01, 7.64, 32.69], [8.19, 1.91, 32.38], [2.06, 5.0, 32.22], [2.05, 11.1, 32.24], [2.06, 8.78, 31.89], [2.05, 2.76, 31.51], [8.19, 7.5, 30.4], [0.0, 1.38, 30.01], [0.0, 4.78, 29.3], [0.0, 10.81, 29.93], [2.03, 2.16, 29.07], [2.05, 8.27, 29.6], [1.96, 5.96, 29.31], [2.05, 11.54, 28.95]], "relaxed_positions_A": [[0.01, 1.43, 6.51], [4.1, 1.38, 6.57], [2.07, 1.3, 7.13], [6.13, 1.26, 7.11], [8.16, 4.05, 7.27], [4.18, 4.57, 7.33], [1.9, 2.95, 8.14], [6.3, 2.93, 8.09], [5.84, 5.67, 8.29], [2.52, 5.72, 8.31], [6.1, 11.78, 8.49], [2.06, 11.71, 8.4], [6.6, 8.8, 8.6], [1.73, 8.58, 8.82], [0.02, 4.57, 9.49], [3.66, 7.38, 9.46], [8.13, 7.49, 7.98], [4.12, 3.99, 9.71], [6.16, 10.19, 9.88], [1.99, 10.26, 9.9], [6.13, 4.52, 9.96], [2.07, 4.44, 9.94], [4.07, 9.98, 10.05], [8.17, 1.46, 10.21], [4.15, 1.39, 10.25], [8.19, 10.74, 10.32], [6.38, 2.8, 11.16], [1.81, 2.85, 11.21], [2.43, 0.03, 11.36], [5.75, 0.02, 11.38], [2.3, 5.98, 11.25], [5.98, 5.85, 11.42], [1.86, 9.05, 11.66], [6.35, 9.03, 11.62], [0.0, 1.11, 12.55], [4.1, 10.35, 12.56], [0.0, 10.28, 12.6], [4.1, 1.86, 12.69], [2.05, 7.37, 12.79], [6.14, 7.37, 12.79], [2.05, 1.47, 12.89], [6.14, 1.47, 12.89], [4.1, 7.76, 12.99], [0.0, 4.38, 13.08], [4.1, 4.45, 13.12], [0.0, 7.01, 13.14], [1.79, 3.09, 14.13], [6.41, 3.09, 14.13], [5.75, 5.9, 14.31], [2.44, 5.9, 14.31], [5.96, 0.0, 14.31], [2.23, 0.0, 14.31], [6.41, 8.72, 14.49], [1.79, 8.72, 14.49], [0.0, 4.79, 15.49], [4.1, 7.35, 15.5], [0.0, 7.42, 15.54], [4.1, 4.04, 15.63], [6.14, 10.34, 15.73], [2.05, 10.34, 15.73], [6.14, 4.43, 15.83], [2.05, 4.43, 15.83], [4.1, 9.95, 15.93], [0.0, 1.52, 16.02], [4.1, 1.45, 16.06], [0.0, 10.69, 16.08], [6.41, 2.82, 17.07], [1.79, 2.82, 17.07], [2.44, 0.0, 17.25], [5.75, 0.0, 17.25], [2.23, 5.9, 17.25], [5.96, 5.9, 17.25], [1.79, 8.99, 17.43], [6.41, 8.99, 17.43], [0.0, 1.11, 18.43], [4.1, 10.35, 18.44], [0.0, 10.28, 18.48], [4.1, 1.86, 18.57], [2.05, 7.37, 18.67], [6.14, 7.37, 18.67], [2.05, 1.47, 18.77], [6.14, 1.47, 18.77], [4.1, 7.76, 18.87], [0.0, 4.38, 18.96], [4.1, 4.45, 19.0], [0.0, 7.01, 19.02], [1.79, 3.09, 20.01], [6.41, 3.09, 20.01], [5.75, 5.9, 20.19], [2.44, 5.9, 20.19], [5.96, 0.0, 20.19], [2.23, 0.0, 20.19], [6.41, 8.72, 20.38], [1.79, 8.72, 20.38], [0.0, 4.79, 21.37], [4.1, 7.35, 21.38], [0.0, 7.42, 21.42], [4.1, 4.04, 21.51], [6.14, 10.34, 21.61], [2.05, 10.34, 21.61], [6.14, 4.43, 21.71], [2.05, 4.43, 21.71], [4.1, 9.95, 21.82], [8.19, 1.56, 22.07], [4.1, 1.4, 21.98], [0.0, 10.73, 21.96], [6.38, 2.95, 23.17], [1.81, 2.95, 23.17], [2.41, 0.1, 23.1], [5.78, 0.1, 23.1], [2.4, 5.95, 23.02], [5.8, 5.95, 23.02], [1.81, 9.03, 23.31], [6.38, 9.03, 23.31], [8.19, 1.17, 24.38], [4.1, 10.33, 24.23], [0.0, 10.33, 24.29], [4.1, 1.85, 24.66], [2.05, 7.31, 24.47], [6.15, 7.31, 24.47], [2.06, 1.55, 24.78], [6.14, 1.55, 24.78], [4.1, 7.78, 24.66], [8.19, 4.08, 26.16], [4.1, 4.6, 24.72], [8.19, 7.06, 24.76], [1.66, 2.55, 26.59], [6.53, 2.55, 26.59], [5.68, 5.84, 25.92], [2.52, 5.84, 25.92], [6.02, 11.57, 25.8], [2.17, 11.57, 25.8], [6.35, 8.57, 26.24], [1.85, 8.57, 26.24], [4.1, 7.11, 27.04], [8.19, 7.44, 27.09], [6.13, 10.3, 27.22], [2.07, 10.3, 27.22], [4.1, 10.08, 27.67], [0.0, 10.12, 27.69], [4.1, 0.01, 46.78], [4.1, 6.15, 47.28], [4.1, 9.51, 46.76], [4.1, 3.91, 46.68], [6.14, 7.05, 46.53], [6.15, 1.15, 46.49], [6.14, 10.49, 45.84], [6.15, 4.76, 45.92], [4.1, 9.22, 44.44], [4.1, 3.42, 44.46], [4.11, 6.87, 43.96], [4.1, 1.09, 43.91], [6.14, 4.29, 43.57], [6.15, 10.25, 43.51], [6.16, 7.92, 43.09], [6.15, 2.0, 43.07], [4.1, 6.49, 41.63], [4.1, 0.61, 41.63], [4.1, 4.14, 41.12], [4.1, 10.13, 41.09], [6.15, 1.49, 40.78], [6.15, 7.48, 40.74], [6.15, 5.15, 40.24], [6.15, 11.02, 40.23], [4.1, 3.73, 38.79], [4.1, 9.66, 38.79], [4.1, 1.38, 38.28], [4.1, 7.37, 38.25], [6.15, 10.54, 37.94], [6.15, 4.73, 37.9], [6.15, 2.39, 37.4], [6.15, 8.26, 37.39], [4.1, 0.97, 35.95], [4.1, 6.9, 35.95], [4.1, 10.43, 35.44], [4.1, 4.61, 35.41], [6.15, 7.78, 35.09], [6.15, 1.97, 35.06], [6.15, 11.43, 34.56], [6.15, 5.5, 34.55], [4.1, 9.98, 33.18], [4.1, 4.13, 33.06], [4.1, 7.68, 32.67], [4.1, 1.9, 32.35], [6.13, 5.0, 32.23], [6.15, 11.1, 32.26], [6.15, 8.78, 31.89], [6.15, 2.76, 31.53], [4.1, 7.18, 30.39], [4.1, 1.39, 29.97], [4.1, 4.93, 29.62], [4.1, 10.8, 29.92], [6.17, 2.17, 29.05], [6.15, 8.29, 29.6], [6.22, 5.96, 29.3], [6.14, 11.54, 28.93], [0.0, 0.01, 46.78], [0.0, 6.15, 47.28], [0.0, 9.51, 46.76], [8.19, 3.91, 46.68], [2.04, 7.05, 46.53], [2.05, 1.15, 46.49], [2.05, 10.49, 45.84], [2.05, 4.76, 45.92], [0.0, 9.22, 44.44], [0.0, 3.42, 44.46], [0.01, 6.87, 43.96], [8.19, 1.09, 43.91], [2.05, 4.29, 43.57], [2.06, 10.25, 43.51], [2.06, 7.92, 43.09], [2.05, 2.0, 43.07], [0.0, 6.49, 41.63], [0.0, 0.61, 41.63], [0.0, 4.14, 41.12], [0.0, 10.13, 41.09], [2.05, 1.49, 40.78], [2.05, 7.48, 40.74], [2.05, 5.15, 40.24], [2.05, 11.02, 40.23], [0.0, 3.73, 38.79], [0.0, 9.66, 38.79], [0.0, 1.38, 38.28], [0.0, 7.37, 38.25], [2.05, 10.54, 37.94], [2.05, 4.73, 37.9], [2.05, 2.39, 37.4], [2.05, 8.26, 37.39], [0.0, 0.97, 35.95], [0.0, 6.9, 35.95], [0.0, 10.43, 35.44], [0.0, 4.61, 35.41], [2.05, 7.78, 35.09], [2.05, 1.97, 35.06], [2.05, 11.43, 34.56], [2.05, 5.5, 34.55], [0.0, 9.96, 33.18], [0.0, 4.14, 33.04], [0.0, 7.64, 32.7], [8.19, 1.9, 32.38], [2.06, 5.0, 32.23], [2.05, 11.1, 32.26], [2.05, 8.78, 31.89], [2.04, 2.76, 31.53], [8.19, 7.48, 30.4], [0.0, 1.38, 30.0], [0.0, 4.78, 29.33], [0.0, 10.81, 29.92], [2.02, 2.17, 29.05], [2.04, 8.29, 29.6], [1.97, 5.96, 29.3], [2.05, 11.54, 28.93]], "largest_force_eV_per_A": 0.008}, "notes_on_the_results": {"warnings": ["PbZrO₃'s bare levels, and so the dipole, are those of its partly filled plane, and may be far from a real surface's. So may the line-up, where the crystals hardly bond.", "In the slab of LaCuOS, the elements' potentials have shifted from the bulk's by amounts that differ by 0.30 eV, and their mean places its edges.", "The joined cell has rearranged, moving an atom of Pb in PbZrO₃ by 1.4 Å, and another search could end elsewhere.", "Alone, the slab of PbZrO₃ has rearranged, moving an atom of Pb by 1.6 Å, much as in the joined cell. Its bare levels are that slab's, and the work is measured against it."]}, "run_times": ["structure search with the learned potential PET-MAD and D3 (252 atoms): 619 s on 16 vCPUs (Intel Xeon).", "r²SCAN+rVV10 potentials and edges of a bulk crystal in our DFT code, 2 runs (8 to 40 atoms): 4 to 16 s each on 16 vCPUs (AMD EPYC, Intel Xeon).", "HSE06 band edges of a bulk crystal in our DFT code (40 atoms): 50 s on 60 vCPUs (AMD EPYC).", "HSE06 band edges of a bulk crystal in our DFT code (8 atoms): 9 s on 16 vCPUs (AMD EPYC).", "r²SCAN+rVV10 relaxation of a slab in our DFT code, 5 runs (112 to 252 atoms): 127 to 3,827 s each on 16 vCPUs (AMD EPYC, Intel Xeon).", "r²SCAN+rVV10 single point of a slab in our DFT code, 2 runs (252 atoms): 260 to 951 s each on 60 vCPUs (AMD EPYC, Intel Xeon).", "r²SCAN+rVV10 single point of a slab in our DFT code, 3 runs (112 to 140 atoms): 88 to 170 s each on 16 vCPUs (AMD EPYC)."]}